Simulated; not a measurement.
{"series": "Adsorption of ClF3 on NHx-ended nitrides", "what_changes": "the nitride", "about": "These values are gathered from the members' own records, and the series may have further members that aren't given here. A pair of members is compared in the methods that have both. The methods disagree on it if two put it in opposite orders, each by more than any stated margin, and it's otherwise too close to tell if one is within that margin. Signs are counted likewise. A percentage is null where the mean size is within the margin. Agreement between methods doesn't show that they're right.", "quantities": [{"quantity": "adsorption energy, in eV", "methods_and_checks": ["Plane-wave PAW DFT, with one adsorbate in a periodic slab's cell. A learned potential proposed the poses, r²SCAN+rVV10 relaxed the best, and the other functionals took its lowest structure, which they relaxed again on metals and left as it was elsewhere, so another form may be lower in them. Each value is for the lowest structure found in which the adsorbate stays whole, counted from the clean slab and the free adsorbate, and is negative for binding. A member that reacted in every start, or in effect in its lowest structure, is missing. Reactions weren't searched for and no barrier was calculated, so a member with no remark on a lower product may be only metastable too. Members can also differ in their cell, as each one's coverage shows, and unlike surfaces in their slab's thickness and in how fully they're ended."], "members": [{"member": "AlN(0001), with NH₂ on three in four of the top Al atoms and NH₃ on the rest", "note": "1.0 per nm²; Cl partly bonded to the surface's N at 2.30 Å, hydrogen-bonded; the search also met a lower product of a reaction, at -3.58 eV in r²SCAN+rVV10; its class is unchecked against measurements", "r²SCAN+rVV10": -0.98, "rev-vdW-DF2": -0.98, "RPBE-D3": -0.91, "HSE06-D3": -0.64, "ωB97M-V": -0.43}, {"member": "β-Si₃N₄(0001) with 6.0 NH₂ and 6.0 NH per nm²", "note": "0.7 per nm²; Cl bonded to the surface's N at 2.04 Å, hydrogen-bonded; the search also met a lower product of a reaction, at -1.98 eV in r²SCAN+rVV10; its class is unchecked against measurements", "r²SCAN+rVV10": -1.34, "rev-vdW-DF2": -1.38, "RPBE-D3": -1.36, "HSE06-D3": -0.99, "ωB97M-V": -0.77}, {"member": "GaN(0001), with NH₂ on three in four of the top Ga atoms and NH₃ on the rest", "note": "1.0 per nm²; Cl partly bonded to the surface's N at 2.18 Å, hydrogen-bonded; the search also met a lower product of a reaction, at -2.27 eV in r²SCAN+rVV10; its class is unchecked against measurements", "r²SCAN+rVV10": -0.99, "rev-vdW-DF2": -0.98, "RPBE-D3": -0.94, "HSE06-D3": -0.65, "ωB97M-V": -0.41}], "agreement": {"margin": 0.05, "all methods": {"on_each_member's_sign": {"agree": 3, "disagree": 0}, "on_each_pair's_order": {"agree": 2, "disagree": 0, "too_close_to_tell": 1}}, "rev-vdW-DF2 against r²SCAN+rVV10": {"on_each_member's_sign": {"agree": 3, "disagree": 0}, "on_each_pair's_order": {"agree": 2, "disagree": 0, "too_close_to_tell": 1}, "mean_difference": -0.01, "mean_absolute_difference_as_percent_of_the_mean_size": 1.5, "mean_absolute_difference_in_changes_between_members_as_percent_of_their_mean_size": 13.9}, "RPBE-D3 against r²SCAN+rVV10": {"on_each_member's_sign": {"agree": 3, "disagree": 0}, "on_each_pair's_order": {"agree": 2, "disagree": 0, "too_close_to_tell": 1}, "mean_difference": 0.0333, "mean_absolute_difference_as_percent_of_the_mean_size": 4.2, "mean_absolute_difference_in_changes_between_members_as_percent_of_their_mean_size": 25.0}, "HSE06-D3 against r²SCAN+rVV10": {"on_each_member's_sign": {"agree": 3, "disagree": 0}, "on_each_pair's_order": {"agree": 2, "disagree": 0, "too_close_to_tell": 1}, "mean_difference": 0.343, "mean_absolute_difference_as_percent_of_the_mean_size": 31.1, "mean_absolute_difference_in_changes_between_members_as_percent_of_their_mean_size": 2.8}, "ωB97M-V against r²SCAN+rVV10": {"on_each_member's_sign": {"agree": 3, "disagree": 0}, "on_each_pair's_order": {"agree": 2, "disagree": 0, "too_close_to_tell": 1}, "mean_difference": 0.567, "mean_absolute_difference_as_percent_of_the_mean_size": 51.4, "mean_absolute_difference_in_changes_between_members_as_percent_of_their_mean_size": 8.3}}}]}